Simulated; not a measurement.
{"series": "Paramagnetic pairs with N on a site of O in Hf₀.₅Zr₀.₅O₂ in hafnia's polar orthorhombic form, with Hf and Zr in alternate (001) planes, at the charge +1", "what_changes": "its partner (a small v is a vacancy)", "about": "These values are gathered from the members' own records, and the series may have further members that aren't given here. A pair of members is compared in the methods that have both. The methods disagree on it if two put it in opposite orders, each by more than any stated margin, and it's otherwise too close to tell if one is within that margin. Signs are counted likewise. A percentage is null where the mean size is within the margin. Agreement between methods doesn't show that they're right.", "quantities": [{"quantity": "the principal hyperfine coupling of ¹⁷⁷Hf, for the shell and along the axis where it's largest in HSE06, in MHz", "methods_and_checks": ["These are calculated by DFT in VASP, in HSE06, a dielectric-dependent PBE0, r²SCAN and PBEsol, all at HSE06's static structure, with no spin–orbit coupling. Even in the hybrids, a small isotropic part can be off by tens of per cent or more for that reason, as each record's tests on radicals show. Each cell has one k-point. For the same spin density a coupling goes as 1/S. Against measured couplings, HSE06's median error in size was 7% for nuclei other than transition-metal guests' own, which passed our check, and 39% for those, which missed it: d³ and d⁵ ions were too small, and the d⁷ and d⁸ ions of Co, Ni and Cu too large."], "members": [{"member": "Al_Hf, S = 1/2", "note": "on site 2 of O's 4 kinds (2 Hf and 1 Zr at a mean 2.11 Å in the crystal); a small coupling of Zr is rough", "HSE06": 28.3, "DD-PBE0": 29.1, "r²SCAN": 29.2, "PBEsol": 32.6}, {"member": "Al_Zr, S = 1/2", "note": "on site 1 of O's 4 kinds (1 Hf and 2 Zr at a mean 2.11 Å in the crystal); a small coupling of Zr is rough", "HSE06": 32.3, "DD-PBE0": 33.3, "r²SCAN": 33.7, "PBEsol": 39.2}, {"member": "F_O, S = 1/2", "note": "on site 1 of O's 4 kinds (1 Hf and 2 Zr at a mean 2.11 Å in the crystal) and site 2 of O's 4 kinds (2 Hf and 1 Zr at a mean 2.11 Å in the crystal); a small coupling of Zr is rough; never the lowest charge", "HSE06": -26.3, "DD-PBE0": -25.4, "r²SCAN": -29.9, "PBEsol": -21.5}, {"member": "Ga_Hf, S = 1/2", "note": "on site 2 of O's 4 kinds (2 Hf and 1 Zr at a mean 2.11 Å in the crystal); a small coupling of Zr is rough", "HSE06": 26.8, "DD-PBE0": 27.5, "r²SCAN": 27.6, "PBEsol": 30.3}, {"member": "La_Hf, S = 1/2", "note": "on site 4 of O's 4 kinds (2 Hf and 2 Zr at a mean 2.19 Å in the crystal); a small coupling of Zr is rough; never the lowest charge", "HSE06": -11.0, "DD-PBE0": -10.5, "r²SCAN": -12.1, "PBEsol": -9.05}, {"member": "La_Zr, S = 1/2", "note": "on site 3 of O's 4 kinds (2 Hf and 2 Zr at a mean 2.19 Å in the crystal); a small coupling of Zr is rough", "HSE06": -18.2, "DD-PBE0": -17.6, "r²SCAN": -19.3, "PBEsol": -15.4}, {"member": "N_O, S = 1/2", "note": "on site 1 of O's 4 kinds (1 Hf and 2 Zr at a mean 2.11 Å in the crystal) and site 1 of O's 4 kinds (1 Hf and 2 Zr at a mean 2.11 Å in the crystal); a small coupling of Zr is rough", "HSE06": 93.1, "DD-PBE0": 93.6, "r²SCAN": 90.6, "PBEsol": 93.5}, {"member": "Sc_Hf, S = 1/2", "note": "on site 2 of O's 4 kinds (2 Hf and 1 Zr at a mean 2.11 Å in the crystal); a small coupling of Zr is rough", "HSE06": 30.4, "DD-PBE0": 31.3, "r²SCAN": 31.7, "PBEsol": 35.4}, {"member": "Ta_Hf, S = 1/2", "note": "on site 2 of O's 4 kinds (2 Hf and 1 Zr at a mean 2.11 Å in the crystal); a small coupling of Zr is rough; never the lowest charge", "HSE06": -16.7, "DD-PBE0": -16.2, "r²SCAN": -18.6, "PBEsol": -14.1}, {"member": "Y_Zr, S = 1/2", "note": "on site 2 of O's 4 kinds (2 Hf and 1 Zr at a mean 2.11 Å in the crystal); a small coupling of Zr is rough", "HSE06": 15.0, "DD-PBE0": 15.6, "r²SCAN": 12.6, "PBEsol": 17.2}], "agreement": {"margin": 1.0, "all methods": {"on_each_member's_sign": {"agree": 10, "disagree": 0}, "on_each_pair's_order": {"agree": 44, "disagree": 0, "too_close_to_tell": 1}}, "DD-PBE0 against HSE06": {"on_each_member's_sign": {"agree": 10, "disagree": 0}, "on_each_pair's_order": {"agree": 45, "disagree": 0}, "mean_difference": 0.7, "mean_absolute_difference_as_percent_of_the_mean_size": 2.3, "mean_absolute_difference_in_changes_between_members_as_percent_of_their_mean_size": 0.6}, "r²SCAN against HSE06": {"on_each_member's_sign": {"agree": 10, "disagree": 0}, "on_each_pair's_order": {"agree": 44, "disagree": 0, "too_close_to_tell": 1}, "mean_difference": -0.82, "mean_absolute_difference_as_percent_of_the_mean_size": 5.7, "mean_absolute_difference_in_changes_between_members_as_percent_of_their_mean_size": 5.4}, "PBEsol against HSE06": {"on_each_member's_sign": {"agree": 10, "disagree": 0}, "on_each_pair's_order": {"agree": 45, "disagree": 0}, "mean_difference": 3.45, "mean_absolute_difference_as_percent_of_the_mean_size": 11.6, "mean_absolute_difference_in_changes_between_members_as_percent_of_their_mean_size": 5.5}}}, {"quantity": "the principal hyperfine coupling of ¹⁷O, for the shell and along the axis where it's largest in HSE06, in MHz", "methods_and_checks": ["These are calculated by DFT in VASP, in HSE06, a dielectric-dependent PBE0, r²SCAN and PBEsol, all at HSE06's static structure, with no spin–orbit coupling. Even in the hybrids, a small isotropic part can be off by tens of per cent or more for that reason, as each record's tests on radicals show. Each cell has one k-point. For the same spin density a coupling goes as 1/S. Against measured couplings, HSE06's median error in size was 7% for nuclei other than transition-metal guests' own, which passed our check, and 39% for those, which missed it: d³ and d⁵ ions were too small, and the d⁷ and d⁸ ions of Co, Ni and Cu too large."], "members": [{"member": "Al_Hf, S = 1/2", "note": "on site 2 of O's 4 kinds (2 Hf and 1 Zr at a mean 2.11 Å in the crystal); a small coupling of Zr is rough", "HSE06": -46.7, "DD-PBE0": -46.2, "r²SCAN": -55.7, "PBEsol": -43.1}, {"member": "Al_Zr, S = 1/2", "note": "on site 1 of O's 4 kinds (1 Hf and 2 Zr at a mean 2.11 Å in the crystal); a small coupling of Zr is rough", "HSE06": -45.5, "DD-PBE0": -45.1, "r²SCAN": -54.5, "PBEsol": -42.3}, {"member": "F_O, S = 1/2", "note": "on site 1 of O's 4 kinds (1 Hf and 2 Zr at a mean 2.11 Å in the crystal) and site 2 of O's 4 kinds (2 Hf and 1 Zr at a mean 2.11 Å in the crystal); a small coupling of Zr is rough; never the lowest charge", "HSE06": -33.3, "DD-PBE0": -33.3, "r²SCAN": -37.6, "PBEsol": -35.2}, {"member": "Ga_Hf, S = 1/2", "note": "on site 2 of O's 4 kinds (2 Hf and 1 Zr at a mean 2.11 Å in the crystal); a small coupling of Zr is rough", "HSE06": -56.2, "DD-PBE0": -55.5, "r²SCAN": -65.4, "PBEsol": -51.1}, {"member": "La_Hf, S = 1/2", "note": "on site 4 of O's 4 kinds (2 Hf and 2 Zr at a mean 2.19 Å in the crystal); a small coupling of Zr is rough; never the lowest charge", "HSE06": -104.0, "DD-PBE0": -101.0, "r²SCAN": -110.0, "PBEsol": -86.4}, {"member": "La_Zr, S = 1/2", "note": "on site 3 of O's 4 kinds (2 Hf and 2 Zr at a mean 2.19 Å in the crystal); a small coupling of Zr is rough", "HSE06": -104.0, "DD-PBE0": -102.0, "r²SCAN": -111.0, "PBEsol": -87.7}, {"member": "N_O, S = 1/2", "note": "on site 1 of O's 4 kinds (1 Hf and 2 Zr at a mean 2.11 Å in the crystal) and site 1 of O's 4 kinds (1 Hf and 2 Zr at a mean 2.11 Å in the crystal); a small coupling of Zr is rough", "HSE06": -8.19, "DD-PBE0": -8.26, "r²SCAN": -8.73, "PBEsol": -8.74}, {"member": "Sc_Hf, S = 1/2", "note": "on site 2 of O's 4 kinds (2 Hf and 1 Zr at a mean 2.11 Å in the crystal); a small coupling of Zr is rough", "HSE06": -58.9, "DD-PBE0": -58.1, "r²SCAN": -68.8, "PBEsol": -53.2}, {"member": "Ta_Hf, S = 1/2", "note": "on site 2 of O's 4 kinds (2 Hf and 1 Zr at a mean 2.11 Å in the crystal); a small coupling of Zr is rough; never the lowest charge", "HSE06": -34.1, "DD-PBE0": -33.7, "r²SCAN": -36.5, "PBEsol": -31.4}, {"member": "Y_Zr, S = 1/2", "note": "on site 2 of O's 4 kinds (2 Hf and 1 Zr at a mean 2.11 Å in the crystal); a small coupling of Zr is rough", "HSE06": -103.0, "DD-PBE0": -101.0, "r²SCAN": -112.0, "PBEsol": -89.8}], "agreement": {"margin": 1.0, "all methods": {"on_each_member's_sign": {"agree": 10, "disagree": 0}, "on_each_pair's_order": {"agree": 40, "disagree": 0, "too_close_to_tell": 5}}, "DD-PBE0 against HSE06": {"on_each_member's_sign": {"agree": 10, "disagree": 0}, "on_each_pair's_order": {"agree": 41, "disagree": 0, "too_close_to_tell": 4}, "mean_difference": 0.973, "mean_absolute_difference_as_percent_of_the_mean_size": 1.7, "mean_absolute_difference_in_changes_between_members_as_percent_of_their_mean_size": 2.9}, "r²SCAN against HSE06": {"on_each_member's_sign": {"agree": 10, "disagree": 0}, "on_each_pair's_order": {"agree": 41, "disagree": 0, "too_close_to_tell": 4}, "mean_difference": -6.63, "mean_absolute_difference_as_percent_of_the_mean_size": 11.2, "mean_absolute_difference_in_changes_between_members_as_percent_of_their_mean_size": 9.5}, "PBEsol against HSE06": {"on_each_member's_sign": {"agree": 10, "disagree": 0}, "on_each_pair's_order": {"agree": 40, "disagree": 0, "too_close_to_tell": 5}, "mean_difference": 6.49, "mean_absolute_difference_as_percent_of_the_mean_size": 11.8, "mean_absolute_difference_in_changes_between_members_as_percent_of_their_mean_size": 20.3}}}, {"quantity": "the principal hyperfine coupling of ⁹¹Zr, for the shell and along the axis where it's largest in HSE06, in MHz", "methods_and_checks": ["These are calculated by DFT in VASP, in HSE06, a dielectric-dependent PBE0, r²SCAN and PBEsol, all at HSE06's static structure, with no spin–orbit coupling. Even in the hybrids, a small isotropic part can be off by tens of per cent or more for that reason, as each record's tests on radicals show. Each cell has one k-point. For the same spin density a coupling goes as 1/S. Against measured couplings, HSE06's median error in size was 7% for nuclei other than transition-metal guests' own, which passed our check, and 39% for those, which missed it: d³ and d⁵ ions were too small, and the d⁷ and d⁸ ions of Co, Ni and Cu too large."], "members": [{"member": "Al_Hf, S = 1/2", "note": "on site 2 of O's 4 kinds (2 Hf and 1 Zr at a mean 2.11 Å in the crystal); a small coupling of Zr is rough", "HSE06": -23.1, "DD-PBE0": -24.1, "r²SCAN": -22.8, "PBEsol": -28.3}, {"member": "Al_Zr, S = 1/2", "note": "on site 1 of O's 4 kinds (1 Hf and 2 Zr at a mean 2.11 Å in the crystal); a small coupling of Zr is rough", "HSE06": -21.3, "DD-PBE0": -21.2, "r²SCAN": -20.2, "PBEsol": -24.4}, {"member": "F_O, S = 1/2", "note": "on site 1 of O's 4 kinds (1 Hf and 2 Zr at a mean 2.11 Å in the crystal) and site 2 of O's 4 kinds (2 Hf and 1 Zr at a mean 2.11 Å in the crystal); a small coupling of Zr is rough; never the lowest charge", "HSE06": 11.1, "DD-PBE0": 10.6, "r²SCAN": 12.1, "PBEsol": 8.81}, {"member": "Ga_Hf, S = 1/2", "note": "on site 2 of O's 4 kinds (2 Hf and 1 Zr at a mean 2.11 Å in the crystal); a small coupling of Zr is rough", "HSE06": -24.0, "DD-PBE0": -25.3, "r²SCAN": -23.9, "PBEsol": -28.3}, {"member": "La_Hf, S = 1/2", "note": "on site 4 of O's 4 kinds (2 Hf and 2 Zr at a mean 2.19 Å in the crystal); a small coupling of Zr is rough; never the lowest charge", "HSE06": 10.6, "DD-PBE0": 10.1, "r²SCAN": 10.7, "PBEsol": 9.18}, {"member": "La_Zr, S = 1/2", "note": "on site 3 of O's 4 kinds (2 Hf and 2 Zr at a mean 2.19 Å in the crystal); a small coupling of Zr is rough", "HSE06": 6.85, "DD-PBE0": 7.0, "r²SCAN": 7.51, "PBEsol": 5.83}, {"member": "N_O, S = 1/2", "note": "on site 1 of O's 4 kinds (1 Hf and 2 Zr at a mean 2.11 Å in the crystal) and site 1 of O's 4 kinds (1 Hf and 2 Zr at a mean 2.11 Å in the crystal); a small coupling of Zr is rough", "HSE06": -72.4, "DD-PBE0": -72.6, "r²SCAN": -68.9, "PBEsol": -75.7}, {"member": "Sc_Hf, S = 1/2", "note": "on site 2 of O's 4 kinds (2 Hf and 1 Zr at a mean 2.11 Å in the crystal); a small coupling of Zr is rough", "HSE06": -17.4, "DD-PBE0": -17.7, "r²SCAN": -17.4, "PBEsol": -20.4}, {"member": "Ta_Hf, S = 1/2", "note": "on site 2 of O's 4 kinds (2 Hf and 1 Zr at a mean 2.11 Å in the crystal); a small coupling of Zr is rough; never the lowest charge", "HSE06": 9.82, "DD-PBE0": 9.35, "r²SCAN": 10.5, "PBEsol": 8.02}, {"member": "Y_Zr, S = 1/2", "note": "on site 2 of O's 4 kinds (2 Hf and 1 Zr at a mean 2.11 Å in the crystal); a small coupling of Zr is rough", "HSE06": -8.46, "DD-PBE0": -8.75, "r²SCAN": -8.22, "PBEsol": -9.44}], "agreement": {"margin": 1.0, "all methods": {"on_each_member's_sign": {"agree": 10, "disagree": 0}, "on_each_pair's_order": {"agree": 41, "disagree": 0, "too_close_to_tell": 4}}, "DD-PBE0 against HSE06": {"on_each_member's_sign": {"agree": 10, "disagree": 0}, "on_each_pair's_order": {"agree": 42, "disagree": 0, "too_close_to_tell": 3}, "mean_difference": -0.431, "mean_absolute_difference_as_percent_of_the_mean_size": 2.3, "mean_absolute_difference_in_changes_between_members_as_percent_of_their_mean_size": 1.8}, "r²SCAN against HSE06": {"on_each_member's_sign": {"agree": 10, "disagree": 0}, "on_each_pair's_order": {"agree": 42, "disagree": 0, "too_close_to_tell": 3}, "mean_difference": 0.768, "mean_absolute_difference_as_percent_of_the_mean_size": 3.7, "mean_absolute_difference_in_changes_between_members_as_percent_of_their_mean_size": 3.6}, "PBEsol against HSE06": {"on_each_member's_sign": {"agree": 10, "disagree": 0}, "on_each_pair's_order": {"agree": 41, "disagree": 0, "too_close_to_tell": 4}, "mean_difference": -2.64, "mean_absolute_difference_as_percent_of_the_mean_size": 12.9, "mean_absolute_difference_in_changes_between_members_as_percent_of_their_mean_size": 6.0}}}]}